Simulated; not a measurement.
{"series": "A free film of a compound in the phase wurtzite (P6₃mc) with (0001) faces, 6 layers of cations thick, in a 2×2 cell, at its crystal's own lattice, with 2 × (OH⁻ added on the polarisation's positive face and H⁺ added on its negative one) in the cell", "what_changes": "the compound", "about": "These values are gathered from the members' own records, and the series may have further members that aren't given here. A pair of members is compared in the methods that have both. The methods disagree on it if two put it in opposite orders, each by more than any stated margin, and it's otherwise too close to tell if one is within that margin. Signs are counted likewise. A percentage is null where the mean size is within the margin. Agreement between methods doesn't show that they're right.", "quantities": [{"quantity": "the film's energy over the compound's usual crystal, against free H2O at 0 K, in meV per cation", "methods_and_checks": ["Single points, in VASP unless another code is named, on r²SCAN+rVV10 structures that the learned potential PET-MAD searched, at 0 K with static nuclei. One-shot HSE06 is HSE06's energy and levels on r²SCAN+rVV10's orbitals, without self-consistency. It hasn't been checked against measurements. A search with twice the effort, from another seed, found a lower form, by over 0.02 J/m², in 3 of 34 films with an ending or moved ions that keep their phase. The largest gain was 0.09 J/m², or 8% of their mean surface energy. The records give the forms so found, but a film with no such start may have missed as much."], "members": [{"member": "AlN", "note": "Its faces have over 11 μC/cm² of uncancelled charge. The gap of the film is closed in r²SCAN+rVV10, so electrons may have moved between its faces or into empty states. Its k-mesh is then too coarse, so its energies and the vacuum's step are unsure, and no band edge is given. The bare film that its change counts from is only metastable, 0.69 J/m² over one that has left the phase, in r²SCAN+rVV10.", "r²SCAN+rVV10": 182.0, "r²SCAN": 159.8, "PBEsol": 154.1, "LDA": 141.4}, {"member": "GaN", "note": "Its faces have over 11 μC/cm² of uncancelled charge. The gap of the film is closed in r²SCAN+rVV10, so electrons may have moved between its faces or into empty states. Its k-mesh is then too coarse, so its energies and the vacuum's step are unsure, and no band edge is given.", "r²SCAN+rVV10": 220.3, "r²SCAN": 191.8, "PBEsol": 184.2, "LDA": 181.7}, {"member": "ZnO", "note": "The bare film that its change counts from is only metastable, 0.14 J/m² over one that has left the phase, in r²SCAN+rVV10.", "r²SCAN+rVV10": 115.6, "r²SCAN": 92.2, "PBEsol": 86.9, "LDA": 92.3, "one-shot HSE06": 83.6}], "agreement": {"margin": 3.0, "all methods": {"on_each_member's_sign": {"agree": 3, "disagree": 0}, "on_each_pair's_order": {"agree": 3, "disagree": 0}}, "r²SCAN against r²SCAN+rVV10": {"on_each_member's_sign": {"agree": 3, "disagree": 0}, "on_each_pair's_order": {"agree": 3, "disagree": 0}, "mean_difference": -24.7, "mean_absolute_difference_as_percent_of_the_mean_size": 14.3, "mean_absolute_difference_in_changes_between_members_as_percent_of_their_mean_size": 6.0}, "PBEsol against r²SCAN+rVV10": {"on_each_member's_sign": {"agree": 3, "disagree": 0}, "on_each_pair's_order": {"agree": 3, "disagree": 0}, "mean_difference": -30.9, "mean_absolute_difference_as_percent_of_the_mean_size": 17.9, "mean_absolute_difference_in_changes_between_members_as_percent_of_their_mean_size": 7.8}, "LDA against r²SCAN+rVV10": {"on_each_member's_sign": {"agree": 3, "disagree": 0}, "on_each_pair's_order": {"agree": 3, "disagree": 0}, "mean_difference": -34.2, "mean_absolute_difference_as_percent_of_the_mean_size": 19.8, "mean_absolute_difference_in_changes_between_members_as_percent_of_their_mean_size": 16.5}}}, {"quantity": "the energy of the change from the bare film, against free H2O at 0 K, in eV for each pair of charges", "methods_and_checks": ["Single points, in VASP unless another code is named, on r²SCAN+rVV10 structures that the learned potential PET-MAD searched, at 0 K with static nuclei. One-shot HSE06 is HSE06's energy and levels on r²SCAN+rVV10's orbitals, without self-consistency. It hasn't been checked against measurements. A search with twice the effort, from another seed, found a lower form, by over 0.02 J/m², in 3 of 34 films with an ending or moved ions that keep their phase. The largest gain was 0.09 J/m², or 8% of their mean surface energy. The records give the forms so found, but a film with no such start may have missed as much."], "members": [{"member": "AlN", "note": "Its faces have over 11 μC/cm² of uncancelled charge. The gap of the film is closed in r²SCAN+rVV10, so electrons may have moved between its faces or into empty states. Its k-mesh is then too coarse, so its energies and the vacuum's step are unsure, and no band edge is given. The bare film that its change counts from is only metastable, 0.69 J/m² over one that has left the phase, in r²SCAN+rVV10.", "r²SCAN+rVV10": -6.142, "r²SCAN": -6.051, "PBEsol": -5.664, "LDA": -6.022}, {"member": "GaN", "note": "Its faces have over 11 μC/cm² of uncancelled charge. The gap of the film is closed in r²SCAN+rVV10, so electrons may have moved between its faces or into empty states. Its k-mesh is then too coarse, so its energies and the vacuum's step are unsure, and no band edge is given.", "r²SCAN+rVV10": -5.045, "r²SCAN": -4.927, "PBEsol": -4.554, "LDA": -4.886}, {"member": "ZnO", "note": "The bare film that its change counts from is only metastable, 0.14 J/m² over one that has left the phase, in r²SCAN+rVV10.", "r²SCAN+rVV10": -3.107, "r²SCAN": -3.07, "PBEsol": -2.694, "LDA": -2.645}], "agreement": {"margin": 0.03, "all methods": {"on_each_member's_sign": {"agree": 3, "disagree": 0}, "on_each_pair's_order": {"agree": 3, "disagree": 0}}, "r²SCAN against r²SCAN+rVV10": {"on_each_member's_sign": {"agree": 3, "disagree": 0}, "on_each_pair's_order": {"agree": 3, "disagree": 0}, "mean_difference": 0.082, "mean_absolute_difference_as_percent_of_the_mean_size": 1.7, "mean_absolute_difference_in_changes_between_members_as_percent_of_their_mean_size": 2.7}, "PBEsol against r²SCAN+rVV10": {"on_each_member's_sign": {"agree": 3, "disagree": 0}, "on_each_pair's_order": {"agree": 3, "disagree": 0}, "mean_difference": 0.461, "mean_absolute_difference_as_percent_of_the_mean_size": 9.7, "mean_absolute_difference_in_changes_between_members_as_percent_of_their_mean_size": 2.6}, "LDA against r²SCAN+rVV10": {"on_each_member's_sign": {"agree": 3, "disagree": 0}, "on_each_pair's_order": {"agree": 3, "disagree": 0}, "mean_difference": 0.247, "mean_absolute_difference_as_percent_of_the_mean_size": 5.2, "mean_absolute_difference_in_changes_between_members_as_percent_of_their_mean_size": 11.3}}}, {"quantity": "the vacuum's level beside the polarisation's negative face, over that beside its positive one, in eV", "methods_and_checks": ["Single points, in VASP unless another code is named, on r²SCAN+rVV10 structures that the learned potential PET-MAD searched, at 0 K with static nuclei. One-shot HSE06 is HSE06's energy and levels on r²SCAN+rVV10's orbitals, without self-consistency. It hasn't been checked against measurements. A search with twice the effort, from another seed, found a lower form, by over 0.02 J/m², in 3 of 34 films with an ending or moved ions that keep their phase. The largest gain was 0.09 J/m², or 8% of their mean surface energy. The records give the forms so found, but a film with no such start may have missed as much. With hydrogen on the faces, the levels depend on which of several nearly tied arrangements is lowest. In 33 of our first 94 watered films with several forms, those within 0.1 eV of each other differed by over 0.5 eV in the vacuum's step, and by up to 1.9 eV, or 30% of an ionisation energy."], "members": [{"member": "AlN", "note": "Its faces have over 11 μC/cm² of uncancelled charge. The gap of the film is closed in r²SCAN+rVV10, so electrons may have moved between its faces or into empty states. Its k-mesh is then too coarse, so its energies and the vacuum's step are unsure, and no band edge is given. The bare film that its change counts from is only metastable, 0.69 J/m² over one that has left the phase, in r²SCAN+rVV10.", "r²SCAN+rVV10": 3.04, "r²SCAN": 3.11, "PBEsol": 2.74, "LDA": 2.67}, {"member": "GaN", "note": "Its faces have over 11 μC/cm² of uncancelled charge. The gap of the film is closed in r²SCAN+rVV10, so electrons may have moved between its faces or into empty states. Its k-mesh is then too coarse, so its energies and the vacuum's step are unsure, and no band edge is given.", "r²SCAN+rVV10": 3.01, "r²SCAN": 3.06, "PBEsol": 2.67, "LDA": 2.62}, {"member": "ZnO", "note": "The bare film that its change counts from is only metastable, 0.14 J/m² over one that has left the phase, in r²SCAN+rVV10.", "r²SCAN+rVV10": 0.53, "r²SCAN": 0.53, "PBEsol": 0.44, "LDA": 0.48}], "agreement": {"margin": 0.05, "all methods": {"on_each_member's_sign": {"agree": 3, "disagree": 0}, "on_each_pair's_order": {"agree": 2, "disagree": 0, "too_close_to_tell": 1}}, "r²SCAN against r²SCAN+rVV10": {"on_each_member's_sign": {"agree": 3, "disagree": 0}, "on_each_pair's_order": {"agree": 2, "disagree": 0, "too_close_to_tell": 1}, "mean_difference": 0.04, "mean_absolute_difference_as_percent_of_the_mean_size": 1.8, "mean_absolute_difference_in_changes_between_members_as_percent_of_their_mean_size": 2.8}, "PBEsol against r²SCAN+rVV10": {"on_each_member's_sign": {"agree": 3, "disagree": 0}, "on_each_pair's_order": {"agree": 2, "disagree": 0, "too_close_to_tell": 1}, "mean_difference": -0.243, "mean_absolute_difference_as_percent_of_the_mean_size": 11.1, "mean_absolute_difference_in_changes_between_members_as_percent_of_their_mean_size": 10.0}, "LDA against r²SCAN+rVV10": {"on_each_member's_sign": {"agree": 3, "disagree": 0}, "on_each_pair's_order": {"agree": 2, "disagree": 0, "too_close_to_tell": 1}, "mean_difference": -0.27, "mean_absolute_difference_as_percent_of_the_mean_size": 12.3, "mean_absolute_difference_in_changes_between_members_as_percent_of_their_mean_size": 13.5}}}, {"quantity": "the polar shift in the film's middle, as a percentage of the crystal's", "methods_and_checks": ["Single points, in VASP unless another code is named, on r²SCAN+rVV10 structures that the learned potential PET-MAD searched, at 0 K with static nuclei. One-shot HSE06 is HSE06's energy and levels on r²SCAN+rVV10's orbitals, without self-consistency. It hasn't been checked against measurements. A search with twice the effort, from another seed, found a lower form, by over 0.02 J/m², in 3 of 34 films with an ending or moved ions that keep their phase. The largest gain was 0.09 J/m², or 8% of their mean surface energy. The records give the forms so found, but a film with no such start may have missed as much. With hydrogen on the faces, the levels depend on which of several nearly tied arrangements is lowest. In 33 of our first 94 watered films with several forms, those within 0.1 eV of each other differed by over 0.5 eV in the vacuum's step, and by up to 1.9 eV, or 30% of an ionisation energy."], "members": [{"member": "AlN", "note": "Its faces have over 11 μC/cm² of uncancelled charge. The gap of the film is closed in r²SCAN+rVV10, so electrons may have moved between its faces or into empty states. Its k-mesh is then too coarse, so its energies and the vacuum's step are unsure, and no band edge is given. The bare film that its change counts from is only metastable, 0.69 J/m² over one that has left the phase, in r²SCAN+rVV10.", "r²SCAN+rVV10": 82.0}, {"member": "GaN", "note": "Its faces have over 11 μC/cm² of uncancelled charge. The gap of the film is closed in r²SCAN+rVV10, so electrons may have moved between its faces or into empty states. Its k-mesh is then too coarse, so its energies and the vacuum's step are unsure, and no band edge is given.", "r²SCAN+rVV10": 86.0}, {"member": "ZnO", "note": "The bare film that its change counts from is only metastable, 0.14 J/m² over one that has left the phase, in r²SCAN+rVV10.", "r²SCAN+rVV10": 103.0}]}]}